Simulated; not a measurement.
{"material": "P4₂/mnm ZnF₂(100) on P-4m2 Ga₂AsP(100) [zincblende (110)]", "family": "junctions of semiconductors and insulators", "design": {"substrate": "Ga2AsP", "film": "ZnF2", "fit": 1}, "method": "One abrupt interface between two stoichiometric slabs in vacuum, at 0 K, with the film strained to the substrate. Indices are on the axes of each space group's standard setting. Each crystal was relaxed beforehand in r²SCAN+rVV10 in VASP. The learned potential PET-MAD ranked its faces and endings, and with D3 chose the arrangement, and but for magnetic metals and some other magnets set the film's thinning and inner displacements and each slab's far face, which DFT holds as they are. r²SCAN+rVV10 in our DFT code (PAW, 480 eV, dipole correction) relaxed up to 6 Å on each side of the interface, and the same atoms of each slab alone, for up to three pairs of endings. The values are those of the pair with the highest work of separation less the cost of its two cuts, which is the potential's less what the bare slabs gain in DFT. Band edges are those of the unstrained bulk crystals in HSE06, plus any spin–orbit shift from r²SCAN in VASP, lined up by the atoms' potentials in each slab's middle, and followed to the interface along any field there.", "check_against_measurements": {"summary": "The valence offsets were compared with published measurements on 103 pairs, whatever face was measured, and the conduction offsets on 40, many of them derived from measured gaps. They were 0.91 and 0.93 eV off (root mean square). Half of the valence offsets were within 0.38 eV, but 19 missed by over 1 eV, and the worst by 3.9 eV. Sorted afterwards, those with a face that is said to be made neutral by a partly filled plane, or with a warning of a field, did no better than predicting no change, and those with a gap of over 6 eV were about 1.2 eV off. The work and the dipole are unchecked. About a fifth of the library was added after this comparison: most of its magnets, ordered alloys and semimetals, every crystal of over 24 atoms, and those with Pr, Nd or a noble gas.", "properties": {"valence offset": {"bar": "missed, with a mean error in a change of 0.92 eV, against a bar of 0.35 and 1.76 for predicting no change", "least_change_taken_as_resolved": "0.95 eV"}, "conduction offset": {"bar": "missed, with a mean error in a change of 0.70 eV, against a bar of 0.35 and 1.42 for predicting no change", "least_change_taken_as_resolved": "0.95 eV"}}}, "warnings": ["Under this face, Ga₂AsP's ordered cell has planes with unlike shares of As and P, where a random alloy's are alike. So its bare levels and the values belong to this ordering and ending, and needn't be the alloy's.", "Ga₂AsP is a small ordered cell, which stands for a crystal whose mixed atoms are usually disordered. Its gap and band edges may differ from a random one's by a few tenths of an eV.", "Nothing tests how far the two crystals would react in time, or whether this interface could be grown. Other faces, endings or oxygen contents can give very different values."], "caution": "Some of these results are doubtful; see the notes after them.", "substrate": {"formula": "Ga2AsP", "space_group": "P-4m2", "lattice_lengths_A": [3.912, 3.912, 5.561], "face": "(100)", "cells_in_the_ending": 1, "outer_planes_before_relaxing": "GaP, GaAs at 2.0 Å", "on_the_relaxed_bare_face": "each element's outermost atom lies at a depth of 0.0 Å for P, 0.5 Å for Ga and 2.1 Å for As", "hse06_gap_eV": 1.76, "r2scan_rvv10_gap_without_spin_orbit_coupling_eV": 1.45, "spin_orbit_coupling_included": true, "bare_ionisation_energy_eV": 5.4, "bare_electron_affinity_eV": 3.64}, "film": {"formula": "ZnF2", "space_group": "P4_2/mnm", "lattice_lengths_A": [4.683, 4.683, 3.132], "face": "(100)", "cells_in_the_ending": 1, "outer_planes_before_relaxing": "F, Zn at 0.9 Å, F at 1.8 Å, F at 2.3 Å", "on_the_relaxed_bare_face": "each element's outermost atom lies at a depth of 0.0 Å for F and 0.9 Å for Zn", "note": "The lattice lengths are the unstrained crystal's, and the bare levels the strained film's.", "hse06_gap_eV": 6.15, "r2scan_rvv10_gap_without_spin_orbit_coupling_eV": 4.2, "spin_orbit_coupling_included": true, "bare_ionisation_energy_eV": 10.23, "bare_electron_affinity_eV": 4.08}, "fit": "3 cells of ZnF₂(100) on 2 of Ga₂AsP(100), with [01-1] along [001], in 43.5 Å² and 120 atoms; the film is strained by +2.2% and −3.2% in the plane and +1.0% along its normal", "values": {"valence_offset_eV": -3.86, "conduction_offset_eV": 0.54, "work_of_separation_J_per_m2": 1.0, "shortest_distance_across_A": 1.9, "interface_dipole_eV": 0.97, "alignment": "straddling (type I), with the lower conduction edge in Ga₂AsP and the higher valence edge in Ga₂AsP"}, "standard_errors": {}, "definitions": {"valence_offset_eV": "The film's valence edge less the substrate's.", "conduction_offset_eV": "The film's conduction edge less the substrate's.", "work_of_separation_J_per_m2": "The energy to part the interface into two relaxed slabs, with the film still strained.", "shortest_distance_across_A": "The shortest distance between an atom of the substrate and one of the film.", "interface_dipole_eV": "How far joining raises the film's levels against the substrate's, from where a common vacuum level puts them."}, "search": ["the learned potential PET-MAD, with D3's dispersion, relaxed 32 placings of 2 pairs of endings, and has a work of separation of 1.01 J/m² for this one", "Ga₂AsP ends, before relaxing and in one cell of its face, in GaP, GaAs at 2.0 Å", "ZnF₂ ends, before relaxing and in one cell of its face, in F, Zn at 0.9 Å, F at 1.8 Å, F at 2.3 Å", "Ga₂AsP's indices are on its ordered cell's axes, and its (100) is the (110) face of its parent zincblende"], "other_endings": ["in the same DFT with Ga₂AsP ending in GaAs, GaP at 2.0 Å, which ranks 0.12 J/m² behind: valence offset −4.01 eV, conduction offset +0.39 eV, dipole +0.84 eV and work of separation 0.88 J/m², with a bare ionisation energy of 5.38 eV for Ga₂AsP and F–Ga nearest across (its joined cell's furthest atom, of F, moved 2.42 Å; less sure, for a rearranged joined cell and the start of a reaction or of mixing)"], "bonding": "shortest distance across 1.90 Å (F–Ga, the film's atom first); contacts within 1.17 times their covalent radii and 0.7 Å of both atoms' shortest: F–Ga 4.6 per nm² at 1.90 Å, Zn–P 4.6 per nm² at 2.34 Å", "structure": {"cell_A": [[0.0, 5.561, 0.0], [-7.824, 0.0, 0.0], [0.0, 0.0, 56.0]], "symbols": "Ga As Ga P Ga As Ga P Ga As Ga P Ga As Ga P Ga As Ga P Ga As Ga P Ga As Ga P Ga As Ga P Ga As Ga P Ga As Ga P Ga As Ga P Ga As Ga P F Zn F F Zn F F Zn F F Zn F F Zn F F Zn F F Zn F F Zn F F Zn F F Zn F F Zn F F Zn F F Zn F F Zn F F Zn F F Zn F F Zn F F Zn F F Zn F F Zn F F Zn F F Zn F F Zn F F Zn F", "substrate_atoms": 48, "positions_from_the_learned_potential_A": [[-1.96, 4.55, 7.82], [-3.91, 0.17, 7.08], [-3.91, 1.43, 9.2], [-1.95, 2.78, 9.35], [-1.95, 4.15, 11.3], [-3.91, 0.04, 11.24], [-3.91, 1.44, 13.23], [-1.96, 2.78, 13.23], [-1.96, 4.12, 15.18], [-3.91, 0.0, 15.18], [-3.91, 1.44, 17.14], [-1.96, 2.78, 17.14], [-1.96, 4.12, 19.1], [-3.91, 0.0, 19.1], [-3.91, 1.44, 21.05], [-1.96, 2.78, 21.05], [-1.96, 4.12, 23.01], [-3.91, 0.0, 23.01], [-3.9, 1.4, 24.99], [-1.98, 2.8, 24.99], [-1.98, 4.14, 26.99], [-3.93, 0.04, 26.98], [-3.94, 1.67, 28.87], [-1.85, 2.75, 28.94], [-5.87, 4.55, 7.82], [-7.82, 0.17, 7.08], [-7.82, 1.43, 9.2], [-5.86, 2.78, 9.35], [-5.86, 4.15, 11.3], [-7.82, 0.04, 11.24], [0.0, 1.44, 13.23], [-5.87, 2.78, 13.23], [-5.87, 4.12, 15.18], [0.0, 0.0, 15.18], [0.0, 1.44, 17.14], [-5.87, 2.78, 17.14], [-5.87, 4.12, 19.1], [0.0, 0.0, 19.1], [0.0, 1.44, 21.05], [-5.87, 2.78, 21.05], [-5.87, 4.12, 23.01], [0.0, 0.0, 23.01], [-0.02, 1.47, 24.95], [-5.86, 2.76, 24.94], [-5.86, 4.14, 26.86], [-0.01, 5.52, 26.83], [-7.77, 1.41, 28.71], [-5.96, 2.87, 28.83], [-0.97, 1.74, 48.92], [-1.93, 0.33, 47.98], [-0.01, 0.38, 47.12], [-2.65, 1.35, 46.44], [-1.91, 3.06, 45.58], [-1.14, 4.75, 44.69], [-1.14, 1.97, 44.11], [-1.91, 0.29, 43.22], [-0.09, 0.48, 42.3], [-2.69, 1.4, 41.77], [-1.91, 3.07, 40.85], [-1.12, 4.73, 39.93], [-1.12, 1.95, 39.41], [-1.91, 0.29, 38.49], [-0.09, 0.48, 37.57], [-2.69, 1.4, 37.04], [-1.91, 3.07, 36.12], [-1.16, 4.76, 35.25], [-1.18, 2.05, 34.6], [-1.71, 0.25, 33.71], [-7.78, 0.5, 32.91], [-2.39, 1.39, 32.22], [-1.97, 3.16, 31.24], [-7.48, 0.22, 30.15], [-3.57, 5.45, 48.92], [-4.54, 4.03, 47.98], [-2.62, 4.08, 47.12], [-5.26, 5.05, 46.44], [-4.51, 1.21, 45.58], [-3.75, 2.89, 44.69], [-3.74, 0.11, 44.11], [-4.52, 3.99, 43.22], [-2.69, 4.18, 42.3], [-5.3, 5.11, 41.77], [-4.51, 1.21, 40.85], [-3.73, 2.88, 39.93], [-3.73, 0.1, 39.41], [-4.52, 3.99, 38.49], [-2.69, 4.18, 37.57], [-5.3, 5.11, 37.04], [-4.51, 1.21, 36.12], [-3.75, 2.92, 35.21], [-3.77, 0.21, 34.43], [-4.55, 4.01, 33.81], [-2.65, 4.24, 32.72], [-5.36, 4.94, 32.19], [-4.3, 1.03, 31.92], [-4.03, 2.76, 30.9], [-6.18, 3.59, 48.92], [-7.14, 2.18, 47.98], [-5.23, 2.23, 47.12], [-0.04, 3.2, 46.44], [-7.12, 4.92, 45.58], [-6.35, 1.04, 44.69], [-6.35, 3.82, 44.11], [-7.12, 2.14, 43.22], [-5.3, 2.33, 42.3], [-0.08, 3.26, 41.77], [-7.12, 4.92, 40.85], [-6.34, 1.02, 39.93], [-6.34, 3.8, 39.41], [-7.12, 2.14, 38.49], [-5.3, 2.33, 37.57], [-0.08, 3.26, 37.04], [-7.12, 4.92, 36.12], [-6.34, 1.05, 35.24], [-6.42, 3.84, 34.59], [-7.19, 2.15, 33.75], [-5.32, 2.26, 33.0], [-7.82, 3.27, 31.92], [-6.45, 4.13, 30.74], [-4.08, 0.26, 30.1]], "relaxed_positions_A": [[-1.96, 4.55, 7.82], [-3.91, 0.17, 7.08], [-3.91, 1.43, 9.2], [-1.95, 2.78, 9.35], [-1.95, 4.15, 11.3], [-3.91, 0.04, 11.24], [-3.91, 1.44, 13.23], [-1.96, 2.78, 13.23], [-1.96, 4.12, 15.18], [-3.91, 0.0, 15.18], [-3.91, 1.44, 17.14], [-1.96, 2.78, 17.14], [-1.96, 4.12, 19.1], [-3.91, 0.0, 19.1], [-3.91, 1.44, 21.05], [-1.96, 2.78, 21.05], [-1.96, 4.12, 23.01], [-3.91, 0.0, 23.01], [-3.89, 1.41, 24.97], [-1.96, 2.79, 25.0], [-1.94, 4.1, 27.0], [-3.91, -0.01, 26.94], [-3.92, 1.61, 28.75], [-1.86, 2.74, 28.98], [-5.87, 4.55, 7.82], [-7.82, 0.17, 7.08], [-7.82, 1.43, 9.2], [-5.86, 2.78, 9.35], [-5.86, 4.15, 11.3], [-7.82, 0.04, 11.24], [0.0, 1.44, 13.23], [-5.87, 2.78, 13.23], [-5.87, 4.12, 15.18], [0.0, 0.0, 15.18], [0.0, 1.44, 17.14], [-5.87, 2.78, 17.14], [-5.87, 4.12, 19.1], [0.0, 0.0, 19.1], [0.0, 1.44, 21.05], [-5.87, 2.78, 21.05], [-5.87, 4.12, 23.01], [0.0, 0.0, 23.01], [-0.01, 1.45, 24.95], [-5.85, 2.76, 24.95], [-5.88, 4.12, 26.88], [-0.0, 5.53, 26.87], [-7.75, 1.41, 28.77], [-5.92, 2.86, 28.87], [-0.98, 1.83, 48.92], [-1.95, 0.42, 47.98], [-0.03, 0.47, 47.12], [-2.67, 1.44, 46.44], [-1.92, 3.16, 45.58], [-1.16, 4.84, 44.7], [-1.15, 2.06, 44.11], [-1.93, 0.38, 43.22], [-0.1, 0.57, 42.3], [-2.71, 1.5, 41.78], [-1.92, 3.16, 40.86], [-1.14, 4.82, 39.94], [-1.14, 2.04, 39.41], [-1.93, 0.38, 38.49], [-0.1, 0.57, 37.57], [-2.71, 1.5, 37.05], [-1.92, 3.16, 36.13], [-1.19, 4.88, 35.31], [-1.2, 2.14, 34.62], [-1.75, 0.32, 33.73], [-7.79, 0.55, 33.0], [-2.43, 1.43, 32.23], [-2.0, 3.23, 31.27], [-7.42, 0.21, 30.21], [-3.59, 5.54, 48.92], [-4.55, 4.13, 47.98], [-2.64, 4.18, 47.12], [-5.28, 5.15, 46.44], [-4.53, 1.3, 45.58], [-3.76, 2.99, 44.7], [-3.76, 0.21, 44.11], [-4.53, 4.09, 43.22], [-2.71, 4.28, 42.3], [-5.32, 5.2, 41.78], [-4.53, 1.31, 40.86], [-3.75, 2.97, 39.94], [-3.75, 0.19, 39.41], [-4.53, 4.09, 38.49], [-2.71, 4.28, 37.57], [-5.32, 5.2, 37.05], [-4.53, 1.31, 36.13], [-3.77, 3.03, 35.26], [-3.77, 0.27, 34.52], [-4.54, 4.08, 33.8], [-2.61, 4.27, 32.83], [-5.36, 5.07, 32.25], [-4.35, 1.18, 31.87], [-4.06, 2.98, 31.07], [-6.2, 3.69, 48.92], [-7.16, 2.27, 47.98], [-5.25, 2.32, 47.12], [-0.06, 3.3, 46.44], [-7.14, 5.01, 45.58], [-6.37, 1.13, 44.7], [-6.37, 3.91, 44.11], [-7.14, 2.23, 43.22], [-5.32, 2.42, 42.3], [-0.1, 3.35, 41.78], [-7.14, 5.02, 40.86], [-6.35, 1.12, 39.94], [-6.36, 3.9, 39.41], [-7.14, 2.23, 38.49], [-5.32, 2.42, 37.57], [-0.1, 3.35, 37.05], [-7.14, 5.02, 36.13], [-6.39, 1.17, 35.31], [-6.43, 3.93, 34.63], [-7.22, 2.25, 33.75], [-5.33, 2.3, 33.11], [-7.8, 3.3, 31.96], [-6.36, 4.14, 30.77], [-4.11, 0.33, 30.13]], "largest_force_eV_per_A": 0.075}, "notes_on_the_results": {"warnings": ["The joined cell has rearranged, moving an atom of F in ZnF₂ by 2.4 Å, and another search could end elsewhere.", "The crystals have begun to react or mix, and the values include that. These atoms have lost at least half of their shortest bonds to their own crystal, and are bonded to the other: 2 F of ZnF₂ (from Zn to Ga)."]}, "run_times": ["structure search with the learned potential PET-MAD and D3 (120 atoms): 298 s on 16 vCPUs (AMD EPYC).", "r²SCAN+rVV10 potentials and edges of a bulk crystal in our DFT code, 2 runs (4 to 6 atoms): 5 to 7 s each on 16 vCPUs (AMD EPYC, Intel Xeon).", "HSE06 band edges of a bulk crystal in our DFT code, 2 runs (4 to 6 atoms): 6 to 7 s each on 16 vCPUs (AMD EPYC).", "r²SCAN+rVV10 relaxation of a slab in our DFT code, 5 runs (48 to 120 atoms): 22 to 784 s each on 16 vCPUs (AMD EPYC, Intel Xeon).", "r²SCAN+rVV10 single point of a slab in our DFT code, 5 runs (48 to 120 atoms): 26 to 201 s each on 16 vCPUs (AMD EPYC, Intel Xeon)."]}